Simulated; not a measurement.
{"series": "Adsorption of SiF2 on monoclinic HfO₂(-111)", "what_changes": "how the surface is ended", "about": "These values are gathered from the members' own records, and the series may have further members that aren't given here. A pair of members is compared in the methods that have both. The methods disagree on it if two put it in opposite orders, each by more than any stated margin, and it's otherwise too close to tell if one is within that margin. Signs are counted likewise. A percentage is null where the mean size is within the margin. Agreement between methods doesn't show that they're right.", "quantities": [{"quantity": "adsorption energy, in eV", "methods_and_checks": ["Plane-wave PAW DFT, with one adsorbate in a periodic slab's cell. A learned potential proposed the poses, r²SCAN+rVV10 relaxed the best, and the other functionals took its lowest structure, which they relaxed again on metals and left as it was elsewhere, so another form may be lower in them. Each value is for the lowest structure found in which the adsorbate stays whole, counted from the clean slab and the free adsorbate, and is negative for binding. A member that reacted in every start, or in effect in its lowest structure, is missing. Reactions weren't searched for and no barrier was calculated, so a member with no remark on a lower product may be only metastable too. Members can also differ in their cell, as each one's coverage shows, and unlike surfaces in their slab's thickness and in how fully they're ended."], "members": [{"member": "bare monoclinic HfO₂(-111)", "note": "0.8 per nm²; F bonded to the surface's Hf at 2.20 Å; its class is unchecked against measurements", "r²SCAN+rVV10": -2.75, "rev-vdW-DF2": -2.29, "RPBE-D3": -1.94, "HSE06-D3": -2.68, "ωB97M-V": -2.76}, {"member": "fluorinated monoclinic HfO₂(-111), with 18.3 F per nm²", "note": "0.8 per nm²; F bonded to the surface's Hf at 2.18 Å, with 1 Hf–F bond of the slab opened; counted from a metastable form of the clean slab; its class is unchecked against measurements", "r²SCAN+rVV10": -0.97, "rev-vdW-DF2": -0.68, "RPBE-D3": -0.43, "HSE06-D3": -0.98, "ωB97M-V": -0.96}, {"member": "hydroxylated monoclinic HfO₂(-111), with 2.3 terminal OH and 2.3 bridging OH per nm²", "note": "0.8 per nm²; Si bonded to the surface's Hf at 2.82 Å; its class is unchecked against measurements", "r²SCAN+rVV10": -2.24, "rev-vdW-DF2": -1.78, "RPBE-D3": -1.54, "HSE06-D3": -2.21, "ωB97M-V": -2.08}], "agreement": {"margin": 0.05, "all methods": {"on_each_member's_sign": {"agree": 3, "disagree": 0}, "on_each_pair's_order": {"agree": 3, "disagree": 0}}, "rev-vdW-DF2 against r²SCAN+rVV10": {"on_each_member's_sign": {"agree": 3, "disagree": 0}, "on_each_pair's_order": {"agree": 3, "disagree": 0}, "mean_difference": 0.403, "mean_absolute_difference_as_percent_of_the_mean_size": 20.3, "mean_absolute_difference_in_changes_between_members_as_percent_of_their_mean_size": 9.6}, "RPBE-D3 against r²SCAN+rVV10": {"on_each_member's_sign": {"agree": 3, "disagree": 0}, "on_each_pair's_order": {"agree": 3, "disagree": 0}, "mean_difference": 0.683, "mean_absolute_difference_as_percent_of_the_mean_size": 34.4, "mean_absolute_difference_in_changes_between_members_as_percent_of_their_mean_size": 15.2}, "HSE06-D3 against r²SCAN+rVV10": {"on_each_member's_sign": {"agree": 3, "disagree": 0}, "on_each_pair's_order": {"agree": 3, "disagree": 0}, "mean_difference": 0.03, "mean_absolute_difference_as_percent_of_the_mean_size": 1.8, "mean_absolute_difference_in_changes_between_members_as_percent_of_their_mean_size": 4.5}, "ωB97M-V against r²SCAN+rVV10": {"on_each_member's_sign": {"agree": 3, "disagree": 0}, "on_each_pair's_order": {"agree": 3, "disagree": 0}, "mean_difference": 0.0533, "mean_absolute_difference_as_percent_of_the_mean_size": 3.0, "mean_absolute_difference_in_changes_between_members_as_percent_of_their_mean_size": 9.6}}}]}